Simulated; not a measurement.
{"material": "Cmcm CaAg(111) on I4/mmm Ba₂PbO₄(001)", "family": "metals on semiconductors and insulators", "design": {"substrate": "Ba2PbO4", "film": "CaAg", "fit": 1}, "method": "One abrupt interface between two stoichiometric slabs in vacuum, at 0 K, with the film strained to the substrate. Indices are on the axes of each space group's standard setting. Each crystal was relaxed beforehand in r²SCAN+rVV10 in VASP. The learned potential PET-MAD ranked its faces and endings, and with D3 chose the arrangement, and but for magnetic metals and some other magnets set the film's thinning and inner displacements and each slab's far face, which DFT holds as they are. r²SCAN+rVV10 in our DFT code (PAW, 480 eV, dipole correction) relaxed up to 6 Å on each side of the interface, and the same atoms of each slab alone, for up to three pairs of endings. The values are those of the pair with the highest work of separation less the cost of its two cuts, which is the potential's less what the bare slabs gain in DFT. Band edges are those of the unstrained bulk crystals in HSE06, plus any spin–orbit shift from r²SCAN in VASP, lined up by the atoms' potentials in each slab's middle, and followed to the interface along any field there.", "check_against_measurements": {"summary": "The barriers were compared with published measurements on 249 pairs, whatever face was measured and with a pair's two barriers related by its measured gap, and were 0.45 eV off for electrons and 0.53 for holes (root mean square), with the largest misses on wide gaps. Their differences between two substrates under one metal beat predicting none, though for electrons only narrowly without the gaps of over 5 eV, but those between two metals on one substrate didn't: they were 0.44 eV off against 0.38, though 70% of those measured at 0.2 eV or more had the right sign. The works were compared with those of 62 pairs, mostly from liquid drops on ceramics or glass and then raised by 28% (the median by which the solid metals' calculated surface energies exceed their liquids' measured surface tensions), and were 0.76 J/m² too high on average, most of all on nitrides, SiC and diamond, and their differences were worse than predicting none (1.04 against 0.54 J/m²). The dipole is unchecked. Where two metals' barriers were calculated to differ by 0.65 eV or more, the measured difference was typically a third of that, so a ranking of metals is the calculation's, and may not hold in real contacts. The 25 electron barriers that were calculated at 0.6 eV or less, with 1.5 eV or more for holes, were 0.5 eV too low on average. About a fifth of the library was added after this comparison: most of its magnets, ordered alloys and semimetals, every crystal of over 24 atoms, and those with Pr, Nd or a noble gas. Eleven electron barriers with those metals, seven of them Cr's, were then 0.77 eV off, or 0.43 without Cr on BN, which was 2.2 eV too low. Three more were stopped unfinished.", "properties": {"electron barrier": {"bar": "missed, with an error in a change of substrate of 0.63 eV, against a bar of 0.40 and 1.31 for predicting no change", "least_change_taken_as_resolved": "0.65 eV"}, "hole barrier": {"bar": "missed, with an error in a change of substrate of 0.80 eV, against a bar of 0.40 and 1.71 for predicting no change", "least_change_taken_as_resolved": "0.8 eV"}}, "failed": {"a barrier's change between two metals on one substrate": "an error of 0.44 eV, against a bar of 0.40 and 0.38 for predicting no change", "work of separation": "an error in a change of 1.04 J/m², against a bar of 0.45 and 0.54 for predicting no change"}}, "known_limit": "Against measurements of liquid metals on crystals with a gap, this method's works of separation did worse than predicting no change. They are those of ideal, clean faces, and can be many times the measured ones, above all on diamond, SiC and nitrides. Our DFT code often warns that a k-mesh, which is shifted off Γ, lacks the crystal's symmetry. For 107 bulk crystals with that warning, the HSE06 gaps were within 0.1 eV of VASP's. Its effect on the slabs is untested.", "warnings": ["Nothing tests how far the two crystals would react in time, or whether this interface could be grown. Other faces, endings or oxygen contents can give very different values."], "caution": "Some of these results are doubtful; see the notes after them.", "substrate": {"formula": "Ba2PbO4", "space_group": "I4/mmm", "lattice_lengths_A": [4.31, 4.31, 13.245], "face": "(001)", "cells_in_the_ending": 1, "outer_planes_before_relaxing": "BaO, PbO₂ at 2.2 Å", "on_the_relaxed_bare_face": "each element's outermost atom lies at a depth of 0.0 Å for O, 0.2 Å for Ba and 2.1 Å for Pb", "hse06_gap_eV": 2.41, "r2scan_rvv10_gap_without_spin_orbit_coupling_eV": 1.74, "spin_orbit_coupling_included": true, "bare_ionisation_energy_eV": 4.85, "bare_electron_affinity_eV": 2.44}, "film": {"formula": "CaAg", "space_group": "Cmcm", "lattice_lengths_A": [3.979, 11.276, 4.695], "face": "(111)", "cells_in_the_ending": 1, "outer_planes_before_relaxing": "CaAg, CaAg at 0.9 Å, CaAg at 3.0 Å", "on_the_relaxed_bare_face": "each element's outermost atom lies at a depth of 0.0 Å for Ag and 0.1 Å for Ca", "note": "The lattice lengths are the unstrained crystal's, and the bare levels the strained film's.", "bare_work_function_eV": 3.13}, "fit": "3 cells of CaAg(111) on 6 of Ba₂PbO₄(001), with [3-1-2] along [2-10], in 111.5 Å² and 174 atoms; the film is strained by +4.4% and −1.0% in the plane and −0.8% along its normal", "values": {"electron_barrier_eV": -0.15, "hole_barrier_eV": 2.56, "work_of_separation_J_per_m2": 1.63, "shortest_distance_across_A": 2.07, "interface_dipole_eV": 0.84}, "standard_errors": {"electron_barrier_eV": 0.2, "hole_barrier_eV": 0.2, "interface_dipole_eV": 0.2}, "definitions": {"electron_barrier_eV": "The substrate's conduction edge less the Fermi level.", "hole_barrier_eV": "The Fermi level less the substrate's valence edge.", "work_of_separation_J_per_m2": "The energy to part the interface into two relaxed slabs, with the film still strained.", "shortest_distance_across_A": "The shortest distance between an atom of the substrate and one of the film.", "interface_dipole_eV": "How far joining raises the film's levels against the substrate's, from where a common vacuum level puts them.", "standard_errors": "Rough allowances for tied endings, a field in a slab, charge in r²SCAN's bands or a semimetal's gap on the k-mesh. They aren't statistical, and leave out the method's own error."}, "search": ["the learned potential PET-MAD, with D3's dispersion, relaxed 32 placings, and has a work of separation of 1.78 J/m² for this one", "Ba₂PbO₄ ends, before relaxing and in one cell of its face, in BaO, PbO₂ at 2.2 Å", "CaAg ends, before relaxing and in one cell of its face, in CaAg, CaAg at 0.9 Å, CaAg at 3.0 Å"], "other_endings": [], "bonding": "shortest distance across 2.07 Å (Ca–O, the film's atom first); contacts within 1.17 times their covalent radii and 0.7 Å of both atoms' shortest: Ca–O 6.3 per nm² at 2.07–2.19 Å, Ag–Ba 5.4 per nm² at 3.54–3.92 Å", "structure": {"cell_A": [[4.31, 8.621, 0.0], [-8.621, 8.621, 0.0], [0.0, 0.0, 43.2]], "symbols": "O Ba Pb O O Ba O O Ba Pb O O Ba O O Ba Pb O O Ba O O Ba Pb O O Ba O O Ba Pb O O Ba O O Ba Pb O O Ba O O Ba Pb O O Ba O O Ba Pb O O Ba O O Ba Pb O O Ba O O Ba Pb O O Ba O O Ba Pb O O Ba O O Ba Pb O O Ba O O Ba Pb O O Ba O O Ba Pb O O Ba O O Ba Pb O O Ba O O Ba Pb O O Ba O O Ba Pb O O Ba O O Ba Pb O O Ba O Ag Ca Ca Ag Ag Ca Ca Ag Ag Ca Ca Ag Ag Ca Ca Ag Ag Ca Ca Ag Ag Ca Ca Ag Ag Ca Ca Ag Ag Ca Ca Ag Ag Ca Ca Ag Ag Ca Ca Ag Ag Ca Ca Ag Ag Ca Ca Ag", "substrate_atoms": 126, "positions_from_the_learned_potential_A": [[-0.01, 12.93, 6.95], [-2.16, 6.46, 7.16], [-0.0, 8.62, 9.07], [-2.16, 8.62, 9.06], [-0.01, 6.47, 9.06], [-2.16, 6.46, 11.0], [-0.0, 8.63, 11.23], [-2.16, 6.47, 13.53], [-0.0, 8.62, 13.77], [-2.16, 6.47, 15.69], [-0.0, 6.47, 15.69], [-2.16, 8.62, 15.69], [-4.31, 4.31, 17.61], [-2.16, 6.47, 17.85], [-4.25, 4.48, 20.22], [-2.17, 6.46, 20.35], [-0.0, 12.9, 22.39], [-2.14, 4.25, 22.57], [-4.29, 6.32, 22.85], [-2.02, 6.43, 24.26], [0.38, 8.67, 24.56], [-4.32, 8.62, 6.95], [-2.16, 10.77, 7.16], [-0.0, 12.93, 9.07], [-2.16, 12.93, 9.06], [-0.01, 10.78, 9.06], [-2.16, 10.77, 11.0], [-4.31, 4.32, 11.23], [-2.16, 10.78, 13.53], [-0.0, 12.93, 13.77], [-2.16, 10.78, 15.69], [-0.0, 10.78, 15.69], [-2.16, 12.93, 15.69], [-4.31, 8.62, 17.61], [-2.16, 10.78, 17.85], [-4.37, 8.54, 20.26], [-2.19, 10.75, 20.36], [-4.3, 8.58, 22.47], [-2.03, 8.59, 22.45], [-4.32, 10.88, 22.57], [-2.11, 10.69, 24.2], [-0.16, 12.48, 24.76], [-4.32, 12.93, 6.95], [-2.16, 15.08, 7.16], [-4.31, 8.62, 9.07], [-6.47, 8.62, 9.06], [-4.32, 6.47, 9.06], [-2.16, 15.08, 11.0], [-4.31, 8.63, 11.23], [-6.47, 6.47, 13.53], [-4.31, 8.62, 13.77], [-2.16, 15.09, 15.69], [-4.31, 6.47, 15.69], [-6.47, 8.62, 15.69], [-4.31, 12.93, 17.61], [-2.16, 15.09, 17.85], [-4.28, 12.83, 20.14], [-6.41, 6.48, 20.34], [-4.32, 12.95, 22.28], [-2.17, 12.97, 22.4], [-4.35, 15.09, 22.27], [-2.32, 15.01, 24.17], [-2.39, 8.53, 25.78], [4.3, 8.62, 6.95], [-6.47, 10.77, 7.16], [-4.31, 12.93, 9.07], [2.15, 4.31, 9.06], [-4.32, 10.78, 9.06], [-6.47, 10.77, 11.0], [-4.31, 12.94, 11.23], [-6.47, 10.78, 13.53], [-4.31, 12.93, 13.77], [-6.47, 10.78, 15.69], [-4.31, 10.78, 15.69], [2.16, 4.31, 15.69], [-8.62, 8.62, 17.61], [-6.47, 10.78, 17.85], [-8.47, 8.76, 20.16], [-6.44, 10.72, 20.34], [-0.01, 0.02, 22.31], [-6.58, 8.61, 22.66], [-0.02, 2.18, 22.52], [-6.52, 10.9, 24.14], [-4.37, 13.21, 24.61], [-0.01, 4.31, 6.95], [2.15, 6.46, 7.16], [4.31, 8.62, 9.07], [2.15, 8.62, 9.06], [-4.32, 15.09, 9.06], [2.15, 6.46, 11.0], [-0.0, 0.01, 11.23], [2.16, 6.47, 13.53], [4.31, 8.62, 13.77], [2.16, 6.47, 15.69], [-4.31, 15.09, 15.69], [2.16, 8.62, 15.69], [0.0, 4.31, 17.61], [2.16, 6.47, 17.85], [-0.1, 4.31, 20.18], [2.11, 6.44, 20.33], [-0.01, 4.31, 22.34], [2.13, 4.3, 22.32], [0.03, 6.45, 22.47], [2.16, 6.54, 24.16], [4.07, 8.57, 24.65], [-0.01, 8.62, 6.95], [2.15, 10.77, 7.16], [-0.0, 4.31, 9.07], [-2.16, 4.31, 9.06], [-0.01, 2.16, 9.06], [2.15, 10.77, 11.0], [-0.0, 4.32, 11.23], [-2.16, 2.16, 13.53], [-0.0, 4.31, 13.77], [2.16, 10.78, 15.69], [-0.0, 2.16, 15.69], [-2.16, 4.31, 15.69], [0.0, 8.62, 17.61], [2.16, 10.78, 17.85], [-0.01, 8.51, 20.13], [-2.12, 2.2, 20.34], [0.05, 8.61, 22.28], [2.18, 8.63, 22.19], [0.01, 10.78, 22.24], [2.1, 10.73, 24.24], [0.2, 4.33, 24.69], [-4.08, 8.0, 36.25], [-2.32, 14.54, 36.15], [-4.09, 11.05, 35.57], [-6.61, 8.98, 35.4], [-1.97, 9.97, 33.52], [-4.5, 7.88, 33.31], [-1.95, 12.99, 32.69], [-4.5, 10.92, 32.48], [-5.59, 9.13, 30.27], [-2.26, 9.86, 30.48], [-4.2, 6.37, 30.02], [-0.78, 7.24, 29.51], [-3.02, 10.97, 27.85], [-3.97, 8.29, 27.08], [-0.38, 8.6, 26.59], [-6.45, 6.66, 27.84], [-5.51, 13.74, 36.25], [0.55, 3.04, 36.15], [3.1, 8.18, 35.57], [0.58, 6.1, 35.4], [-3.4, 15.71, 33.52], [-5.93, 13.63, 33.31], [-7.7, 10.12, 32.69], [2.69, 8.05, 32.48], [1.56, 6.14, 30.71], [-3.84, 15.68, 30.35], [-5.49, 12.23, 29.94], [-2.31, 13.02, 29.54], [2.09, 6.56, 28.06], [0.34, 4.23, 26.8], [-4.4, 13.27, 26.7], [-6.04, 10.48, 27.64], [1.67, 10.87, 36.25], [-0.89, 8.79, 36.15], [-2.65, 5.31, 35.57], [-0.86, 11.85, 35.4], [-0.53, 4.22, 33.52], [1.25, 10.76, 33.31], [-0.52, 7.24, 32.69], [-3.06, 5.17, 32.48], [0.25, 11.94, 30.37], [-0.93, 4.17, 30.46], [1.66, 9.15, 29.86], [0.43, 1.61, 29.44], [-2.2, 5.57, 27.9], [-0.32, 12.69, 26.86], [4.19, 8.7, 26.75], [-2.05, 2.68, 27.99]], "relaxed_positions_A": [[-0.01, 12.93, 6.95], [-2.16, 6.46, 7.16], [-0.0, 8.62, 9.07], [-2.16, 8.62, 9.06], [-0.01, 6.47, 9.06], [-2.16, 6.46, 11.0], [-0.0, 8.63, 11.23], [-2.16, 6.47, 13.53], [0.0, 8.62, 13.77], [-2.16, 6.47, 15.69], [0.0, 6.47, 15.69], [-2.16, 8.62, 15.69], [-4.31, 4.31, 17.61], [-2.16, 6.47, 17.85], [-4.28, 4.47, 20.21], [-2.15, 6.44, 20.39], [-0.01, 12.91, 22.43], [-2.16, 4.25, 22.54], [-4.29, 6.37, 22.82], [-2.0, 6.43, 24.3], [0.42, 8.65, 24.61], [-4.32, 8.62, 6.95], [-2.16, 10.77, 7.16], [-0.0, 12.93, 9.07], [-2.16, 12.93, 9.06], [-0.01, 10.78, 9.06], [-2.16, 10.77, 11.0], [-4.31, 4.32, 11.23], [-2.16, 10.78, 13.53], [0.0, 12.93, 13.77], [-2.16, 10.78, 15.69], [0.0, 10.78, 15.69], [-2.16, 12.93, 15.69], [-4.31, 8.62, 17.61], [-2.16, 10.78, 17.85], [-4.39, 8.54, 20.21], [-2.17, 10.8, 20.4], [-4.31, 8.59, 22.4], [-2.08, 8.6, 22.45], [-4.31, 10.85, 22.58], [-2.12, 10.68, 24.26], [-0.2, 12.51, 24.79], [-4.32, 12.93, 6.95], [-2.16, 15.08, 7.16], [-4.31, 8.62, 9.07], [-6.47, 8.62, 9.06], [-4.32, 6.47, 9.06], [-2.16, 15.08, 11.0], [-4.31, 8.63, 11.23], [-6.47, 6.47, 13.53], [-4.31, 8.62, 13.77], [-2.16, 15.09, 15.69], [-4.31, 6.47, 15.69], [-6.47, 8.62, 15.69], [-4.31, 12.93, 17.61], [-2.16, 15.09, 17.85], [-4.23, 12.8, 20.12], [-6.43, 6.46, 20.37], [-4.32, 12.94, 22.29], [-2.17, 12.98, 22.4], [-4.33, 15.07, 22.24], [-2.32, 15.03, 24.21], [-2.34, 8.54, 25.8], [4.3, 8.62, 6.95], [-6.47, 10.77, 7.16], [-4.31, 12.93, 9.07], [2.15, 4.31, 9.06], [-4.32, 10.78, 9.06], [-6.47, 10.77, 11.0], [-4.31, 12.94, 11.23], [-6.47, 10.78, 13.53], [-4.31, 12.93, 13.77], [-6.47, 10.78, 15.69], [-4.31, 10.78, 15.69], [2.16, 4.31, 15.69], [-8.62, 8.62, 17.61], [-6.47, 10.78, 17.85], [-8.41, 8.74, 20.11], [-6.46, 10.73, 20.37], [0.0, 0.02, 22.3], [-6.52, 8.61, 22.66], [0.01, 2.18, 22.48], [-6.51, 10.92, 24.19], [-4.39, 13.22, 24.62], [-0.01, 4.31, 6.95], [2.15, 6.46, 7.16], [4.31, 8.62, 9.07], [2.15, 8.62, 9.06], [-4.32, 15.09, 9.06], [2.15, 6.46, 11.0], [-0.0, 0.01, 11.23], [2.16, 6.47, 13.53], [4.31, 8.62, 13.77], [2.16, 6.47, 15.69], [-4.31, 15.09, 15.69], [2.16, 8.62, 15.69], [0.0, 4.31, 17.61], [2.16, 6.47, 17.85], [-0.12, 4.32, 20.14], [2.09, 6.46, 20.36], [-0.01, 4.31, 22.35], [2.16, 4.3, 22.27], [0.01, 6.45, 22.42], [2.16, 6.57, 24.18], [4.07, 8.55, 24.72], [-0.01, 8.62, 6.95], [2.15, 10.77, 7.16], [-0.0, 4.31, 9.07], [-2.16, 4.31, 9.06], [-0.01, 2.16, 9.06], [2.15, 10.77, 11.0], [-0.0, 4.32, 11.23], [-2.16, 2.16, 13.53], [0.0, 4.31, 13.77], [2.16, 10.78, 15.69], [0.0, 2.16, 15.69], [-2.16, 4.31, 15.69], [0.0, 8.62, 17.61], [2.16, 10.78, 17.85], [-0.04, 8.5, 20.08], [-2.12, 2.22, 20.38], [0.03, 8.62, 22.28], [2.18, 8.64, 22.17], [-0.01, 10.79, 22.27], [2.1, 10.7, 24.27], [0.25, 4.35, 24.75], [-4.13, 7.95, 36.31], [-2.38, 14.49, 36.2], [-4.14, 11.0, 35.62], [-6.66, 8.92, 35.46], [-2.02, 9.91, 33.58], [-4.55, 7.83, 33.36], [-2.01, 12.94, 32.75], [-4.55, 10.87, 32.54], [-5.63, 9.13, 30.37], [-2.26, 9.89, 30.52], [-4.18, 6.38, 30.07], [-0.85, 7.21, 29.55], [-3.24, 11.01, 27.93], [-3.85, 8.24, 27.17], [-0.32, 8.58, 26.64], [-6.43, 6.7, 27.84], [-5.57, 13.69, 36.31], [0.5, 2.99, 36.2], [3.04, 8.13, 35.62], [0.52, 6.05, 35.46], [-3.46, 15.66, 33.58], [-5.99, 13.58, 33.36], [-7.76, 10.07, 32.75], [2.63, 8.0, 32.54], [1.55, 6.14, 30.73], [-3.85, 15.66, 30.39], [-5.52, 12.19, 29.94], [-2.3, 13.02, 29.52], [2.04, 6.58, 28.09], [0.35, 4.22, 26.87], [-4.42, 13.35, 26.73], [-6.04, 10.38, 27.66], [1.62, 10.82, 36.31], [-0.94, 8.74, 36.2], [-2.71, 5.26, 35.62], [-0.92, 11.8, 35.46], [-0.58, 4.17, 33.58], [1.2, 10.7, 33.36], [-0.57, 7.19, 32.75], [-3.11, 5.12, 32.54], [0.25, 11.96, 30.4], [-0.94, 4.16, 30.49], [1.63, 9.16, 29.92], [0.44, 1.61, 29.45], [-2.21, 5.5, 27.94], [-0.34, 12.69, 26.91], [4.16, 8.69, 26.83], [-2.07, 2.65, 27.98]], "largest_force_eV_per_A": 0.079}, "notes_on_the_results": {"warnings": ["The Fermi level has reached r²SCAN's own conduction band, whose carriers hold it back, so the barriers are less sure. The edges are read just behind the relaxed atoms.", "A negative barrier's size isn't reliable, since the edges were corrected after the charge had settled, and the k-mesh misses the band's extremum. It means that there is little or no barrier, and that the other is about the gap.", "The joined cell has rearranged, moving an atom of O in Ba₂PbO₄ by 2.4 Å and an atom of Ag in CaAg by 2.9 Å, and another search could end elsewhere.", "The crystals have begun to react or mix, and the values include that. These atoms have lost at least half of their shortest bonds to their own crystal, and are bonded to the other: 1 O of Ba₂PbO₄ (from Pb to Ca)."]}, "run_times": ["structure search with the learned potential PET-MAD and D3 (174 atoms): 463 s on 16 vCPUs (Intel Xeon).", "r²SCAN+rVV10 potentials and edges of a bulk crystal in our DFT code (7 atoms): 9 s on 16 vCPUs (Intel Xeon).", "HSE06 band edges of a bulk crystal in our DFT code (7 atoms): 12 s on 16 vCPUs (Intel Xeon).", "r²SCAN+rVV10 relaxation of a slab in our DFT code, 3 runs (48 to 174 atoms): 62 to 616 s each on 16 vCPUs (AMD EPYC).", "r²SCAN+rVV10 single point of a slab in our DFT code (174 atoms): 297 s on 60 vCPUs (Intel Xeon).", "r²SCAN+rVV10 single point of a slab in our DFT code, 2 runs (48 to 126 atoms): 70 to 236 s each on 16 vCPUs (AMD EPYC)."]}